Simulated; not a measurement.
{"property": "nucleation of a metal on a surface: a small cluster, flat against heaped", "metal": "Mg", "atoms": 6, "substrate": "β-Si₃N₄(10-10) with 4.5 NH₂ and 4.5 NH per nm²", "series": ["Mg clusters on β-Si₃N₄(10-10) with 4.5 NH₂ and 4.5 NH per nm², by the number of atoms", "Clusters of 6 atoms on β-Si₃N₄(10-10) with 4.5 NH₂ and 4.5 NH per nm², by the metal", "Clusters of 6 Mg atoms, by the substrate"], "slab": "The slab was cut from the bulk crystal, with six planes of Si. Its lowest layers are held at the bulk's places, and their cut bonds are capped with H. Its top was annealed with the learned potential PET-MAD-S 1.6, and r²SCAN+rVV10 then chose among several forms. Its cell has 120 atoms.", "method": "Plane-wave PAW DFT, with a dipole correction, a 2×2 k-mesh and 0.03 eV of Gaussian smearing, from which the energies are extrapolated to none. r²SCAN+rVV10 (cutoff 510 eV) chose the structures. PBEsol (510 eV) and rev-vdW-DF2 (510 eV) relaxed those again wherever they give a value, with no wider search. All are on r²SCAN+rVV10's lattice. HSE06+D3(BJ) (510 eV) gives single points on r²SCAN+rVV10's structures. In the DFT code each final energy had a search for lower electronic states with collinear spins, which doesn't try every magnetic order. There is no spin–orbit, zero-point or thermal term, and no vibrations were calculated. The free atom is in each method's lowest state, which needn't be the real atom's.", "search": "The learned potentials PET-MAD-S v1.6.0 and PET-OMat-S v1.0.0 (with D3) and a third one relaxed 522 random, grown and altered starts, and any that split or came within 4.3 Å of its periodic image was dropped. r²SCAN+rVV10 at 450 eV on a 1×1 k-mesh shifted off Γ began to relax 13 of their low structures, and went on with 4, of which 1 had the full settings. A potential also chose some of the relaxations' steps, but every structure here ends on DFT's own forces (at most 0.06 eV/Å, or 0.08 in the other relaxed methods).", "definitions": "A cluster is heaped if an atom sits on top of others, or stands over 1.2 Å above one and clearly further from the slab, so an upright one counts. Any other is called flat, and can be tilted, puckered or even three-dimensional. Either may be a saddle. One under which a bond of the slab has parted counts apart, as reacted. Reactions, alloying and defects weren't searched for. But for their difference, the energies are of the lower of flat and heaped, and a positive binding is a gain.", "known_errors": "This method missed our own marks against measurements. In r²SCAN+rVV10, dimers' binding on metals had a median error of 47% (0.09 eV; always guessing the measured median gives 34%), too strong in 6 of 14, with the right sign in 10 of 11 changes over 0.1 eV. Lone atoms' binding, nearly all on metals, had a median error of 26% (0.53 eV; always guessing the measured median gives 15%), too strong in 21 of 26, with the right sign in 48 of 62 changes over 0.1 eV. Whether the flat cluster of six is the lower gave the observed wetting in 50 of 59 pairs, and wrongly said 'wets' in 9 and 'does not wet' in 0, while guessing that metals alone are wetted gets 50. No nitride, silica or passivated face was among these. A search of twice the effort from another seed, on 25 random pairs of this sort, ended over 0.1 eV lower for 8 of 129 structures and as much higher for 1 (by at most 1.2 eV, or 11% of that one's binding against free atoms). It found 6 forms that the first hadn't, and missed 3. With a denser mesh (and a metal one layer thicker) or a wider sheet, the binding per atom of 12 clusters of four against free atoms moved by at most 0.09 eV (2%). Heaped less flat moved by at most 0.11 eV (10% of its mean size), but for one case whose new search missed the lowest heap, by 2.0 eV.", "energies_eV": {"binding per atom, against lone adatoms": {"r²SCAN+rVV10": 0.55, "PBEsol": 0.57, "rev-vdW-DF2": 0.37, "HSE06+D3(BJ)": 0.37}, "binding of the last atom, against a lone adatom": {"r²SCAN+rVV10": 0.63, "PBEsol": 0.59, "rev-vdW-DF2": 0.4}, "energy per atom over the bulk metal": {"r²SCAN+rVV10": 0.91, "PBEsol": 0.89, "rev-vdW-DF2": 0.73}, "binding per atom, against free atoms": {"r²SCAN+rVV10": 0.91, "PBEsol": 0.82, "rev-vdW-DF2": 0.64, "HSE06+D3(BJ)": 0.88}, "binding against two clusters, of 4 and 2 atoms": {"r²SCAN+rVV10": 0.93, "PBEsol": 0.92, "rev-vdW-DF2": 0.59, "HSE06+D3(BJ)": 0.6}, "binding against two clusters, of 3 and 3 atoms": {"r²SCAN+rVV10": 1.04, "PBEsol": 1.13, "rev-vdW-DF2": 0.67}}, "agreement_on_the_sign": {"binding per atom, against lone adatoms": "all 4 methods agree"}, "forms_not_found": {"flat": "Of the flat structures that r²SCAN+rVV10 followed, 2 became heaped."}, "structures_in_r²SCAN+rVV10": {"surface_cell_ang": [[11.56, 0.0], [-1.57, 11.45]], "heaped": {"shape": "three-dimensional", "raised_atoms": 2, "distances_between_neighbours_ang": [2.91, 3.01, 3.01, 3.03, 3.04, 3.05, 3.06, 3.07, 3.07, 3.17], "each_atom's_nearest_in_the_slab_ang": ["N 2.17", "H 3.77", "H 3.53", "H 3.09, H 3.15, H 3.45", "N 2.15, N 2.16", "H 3.02, H 3.12, H 3.12, H 3.29"], "heights_over_the_clean_slab's_highest_atom_but_H_ang": [1.12, 2.71, 3.68, 1.68, 0.91, 1.47], "largest_move_of_a_slab_atom_but_H_ang": 0.27, "bader_charge_e": 0.51, "atoms'_Hirshfeld_moments_muB": [-0.1, 0.0, -0.1, 0.1, 0.0, 0.0], "moment_of_the_cell_muB": 0.0, "highest_filled_and_lowest_empty_level_on_the_mesh_from_the_vacuum_eV": [-3.49, -2.77], "binding_within_the_cluster_lifted_off_and_frozen_eV": 2.54, "binding_of_that_frozen_cluster_to_the_slab_eV": 2.93, "distance_to_its_periodic_image_ang": 6.6, "atoms_from_its_middle_ang": ["Mg -1.13 -1.29 -0.81", "Mg 0.65 0.64 0.78", "Mg 0.14 -2.23 1.75", "Mg -2.06 1.57 -0.25", "Mg 0.42 3.10 -1.02", "Mg 1.98 -1.78 -0.46"], "nearest_slab_atoms_ang": ["N 2.37 3.21 -1.90", "N 0.23 5.06 -1.89", "N -2.58 -2.50 -1.87", "H -2.43 -3.44 -1.51", "H 2.83 4.03 -1.51", "H -3.51 -2.16 -1.59", "H -0.66 5.47 -1.60", "H 0.93 5.69 -1.49", "H 2.96 2.41 -1.61", "H -0.21 -4.11 -1.21", "H 2.92 -2.62 -3.20", "H -1.29 1.05 -3.20", "H 3.99 0.33 -1.58", "H 0.83 -0.81 -3.19", "H -4.44 -0.21 -1.29", "Si -2.52 -2.45 -3.63", "Si 2.48 3.28 -3.66", "Si 0.28 5.19 -3.66"]}}, "states_in_HSE06+D3(BJ)": {"heaped": {"moment_of_the_cell_muB": 0.0, "highest_filled_and_lowest_empty_level_on_the_mesh_from_the_vacuum_eV": [-3.47, -2.67]}, "clean slab": {"band_edges_from_the_vacuum_on_a_2x2_mesh_through_Gamma_eV": [-5.44, -0.76]}}, "lone_adatom": {"binding_against_the_free_atom_eV": {"r²SCAN+rVV10": 0.36, "PBEsol": 0.26, "rev-vdW-DF2": 0.27, "HSE06+D3(BJ)": 0.51}, "in_r²SCAN+rVV10": {"each_atom's_nearest_in_the_slab_ang": ["N 2.32, H 2.56"], "heights_over_the_clean_slab's_highest_atom_but_H_ang": [0.87], "largest_move_of_a_slab_atom_but_H_ang": 0.12, "bader_charge_e": 0.18, "atoms'_Hirshfeld_moments_muB": [0.0], "moment_of_the_cell_muB": 0.0, "highest_filled_and_lowest_empty_level_on_the_mesh_from_the_vacuum_eV": [-3.66, -1.42]}}, "free_atom's_unpaired_electrons": {"r²SCAN+rVV10": 0.0, "PBEsol": 0.0, "rev-vdW-DF2": 0.0, "HSE06+D3(BJ)": 0.0}, "bulk_metal_cohesive_energy_eV": {"r²SCAN+rVV10": 1.82, "PBEsol": 1.72, "rev-vdW-DF2": 1.37}, "clean_slab_in_r²SCAN+rVV10": {"band_edges_from_the_vacuum_on_a_2x2_mesh_through_Gamma_eV": [-4.8, -0.71]}, "other_runs": "Those of the lone adatom, the clean slab and the other references are in this pair's record of two atoms, and each smaller cluster's in its own.", "run_times": ["relaxations with a learned potential, and not DFT, 4 runs (126 atoms): 1 to 21 s each on one shared H100.", "search for a cluster's structures on the learned potential PET-MAD-S v1.6.0 (126 atoms): 1,286 s on 8 vCPUs (Intel Xeon).", "search for a cluster's structures on the learned potential PET-OMat-S v1.0.0 (126 atoms): 1,246 s on 8 vCPUs (AMD EPYC).", "r²SCAN+rVV10 points of a first look at a cluster (first steps chosen on PET-MAD-S v1.6.0, corrected to them), in the DFT code, 5 runs (126 atoms): 23 to 27 s each on one H100.", "r²SCAN+rVV10 points of a first look at a cluster (first steps chosen on PET-OMat-S v1.0.0, corrected to them), in the DFT code, 4 runs (126 atoms): 21 to 27 s each on one H100.", "r²SCAN+rVV10 points of a first look at a cluster, in the DFT code, 4 runs (126 atoms): 12 to 15 s each on one H100.", "r²SCAN+rVV10 points that relax a cluster, in the DFT code, 2 runs (126 atoms): 14 to 20 s each on one H100.", "r²SCAN+rVV10 points that relax a cluster (first steps chosen on PET-OMat-S v1.0.0, corrected to them), in the DFT code, 2 runs (126 atoms): 19 to 24 s each on one H100.", "r²SCAN+rVV10 points that relax a cluster, with the search for lower states, in the DFT code (126 atoms): 71 s on one H100.", "PBEsol points that relax a cluster, with the search for lower states, in the DFT code (126 atoms): 26 s on one H100.", "rev-vdW-DF2 points that relax a cluster, with the search for lower states, in the DFT code (126 atoms): 27 s on one H100.", "HSE06+D3(BJ) single point of a cluster on its slab, with the search for lower states, in the DFT code (126 atoms): 100 s on one H100.", "r²SCAN+rVV10 single points of a cluster lifted off its slab, with the search for lower states, in the DFT code (6 atoms): 17 s on one H100."]}